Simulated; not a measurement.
{"formula": "Gd2RuO6", "space_group": "C2/c", "property": "effective masses", "method": {"name": "r²SCAN without spin–orbit coupling or phonons, as the bare bands' conductivity masses, averaged over each edge's carriers at 300 K", "program": "The DFT code and BoltzTraP2 26.3.1", "known_error": "We have no test on magnets or on bands as narrow as its electrons' and holes', whose masses depend strongly on the functional, and whose real carriers often hop as small polarons."}, "notes": ["A carrier's mass is the harmonic mean over directions.", "The distance to the next band is the least at one k-point, among the states within 0.1 eV of the edge.", "The masses are averaged over magnetic domains.", "Spin–orbit coupling on its heavy atoms can change the masses markedly.", "The moments are held in their order, which a real crystal may have lost at 300 K. Another order, even of nearly the same energy, can halve or double a heavy mass.", "Values are capped at 50 mₑ. A heavier mass is only rough, and the interpolation's noise can make it far too light.", "The remaining notes are on the crystal's structure and ground state.", "r²SCAN can choose the wrong magnetic order, or give one to a crystal that really has none."], "caution": "Some of these results are doubtful; see the notes after them.", "structure": {"cell": {"a": 16.333, "b": 11.218, "c": 5.443, "beta": 108.43}, "sites": [["Gd", "4e", 0, 0.1074, 0.25], ["Gd", "4e", 0, 0.6333, 0.25], ["Gd", "8f", 0.176, 0.1099, 0.8749], ["Ru", "8f", 0.1506, 0.3523, 0.45], ["O", "8f", 0.0738, 0.2362, 0.5872], ["O", "8f", 0.0782, 0.4646, 0.4865], ["O", "8f", 0.0929, 0.0184, 0.0716], ["O", "8f", 0.1066, 0.2797, 0.1425], ["O", "8f", 0.2298, 0.2964, 0.7378], ["O", "8f", 0.2313, 0.4476, 0.3702]], "relaxed_in": "r²SCAN", "starting_structure": "a guess, made by putting other elements into another crystal's structure, and relaxing or resizing it with learned potentials"}, "values": {"electron_mass_mₑ": 14, "electron_masses_by_direction_mₑ": {"at 6° from c": 5.4, "at 6° from the normal to the bc plane": "over 50", "along b": "over 50"}, "electron_density_of_states_mass_mₑ": 9.2, "effective_density_of_conduction_states_at_300_K_per_cm3": 7e+20, "distance_to_the_next_conduction_band_of_its_spin_eV": 0.02, "hole_mass_mₑ": 37, "hole_masses_by_direction_mₑ": {"at 28° from [101]": 22, "along b": 41, "at 27° from [10−1]": "over 50"}, "hole_density_of_states_mass_mₑ": 13, "effective_density_of_valence_states_at_300_K_per_cm3": 1.2e+21, "distance_to_the_next_valence_band_of_its_spin_eV": 0.01}, "ground_state": {"method": "r²SCAN", "program": "dft", "energy_above_hull_meV_per_atom": 15, "magnetic_order": "antiferromagnetic", "kind_of_order_is_decided_in_this_method": false}, "notes_on_the_results": {"notes": ["Electrons: 5.44 mₑ at 6° from c, 56 at 6° from the normal to the bc plane and 86 along b, with a harmonic mean of 14.1. Their density-of-states mass, with all bands and valleys, is 9.22 mₑ. At the edge's own wavevector, the next band of its spin lies 0.17 eV higher. Among the states within 0.1 eV of the edge, that vertical distance falls to about 0.02 eV.", "Holes: 21.7 mₑ at 28° from [101], 41.0 along b and 87 at 27° from [10−1], with a harmonic mean of 36.6. Their density-of-states mass, with all bands and valleys, is 13.3 mₑ. At the edge's own wavevector, the next band of its spin lies 0.08 eV lower. Among the states within 0.1 eV of the edge, that vertical distance falls to about 0.01 eV.", "The gap of these bands, 0.98 eV, is well under HSE06's, 2.22, so their edges may be other states than the real ones, or have other shapes.", "The magnetic cell is twice as large as the crystal's primitive cell. That folds the bands, so the next band can be the same one, brought from another wavevector.", "The remaining notes are on the crystal's structure and ground state.", "The magnetic order is undecided, since the lowest states are too close to rank with confidence.", "Without a U, the gap in r²SCAN of a compound with moments on an open d shell can be several times too narrow.", "The ground state leaves out spin–orbit coupling, which is strong on Ru, and can change or remove the moments, and with them the order and any gap."]}, "run_times": {"this_property": ["r²SCAN single point with band energies, 10 runs (72 atoms, 48 k-points, spin-polarised): from 1.7 min (bands at 1 k-point) to 7.3 min (bands at 109 k-points) on 16 vCPUs (AMD EPYC), summing to 45 min.", "BoltzTraP2, band interpolation and Boltzmann transport (72 atoms, 34 bands, 209 irreducible k-points): 6 s on 4 vCPUs (AMD EPYC).", "Together these used 12 vCPU-hours."]}}